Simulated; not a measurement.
{"formula": "CsAl3S5", "space_group": "P2_1/c", "property": "orbital make-up of the electronic states", "method": {"name": "r²SCAN+rVV10, with Löwdin's projections of the states", "program": "our DFT code", "known_error": "In our tests on 61 crystals, our DFT code and VASP agreed within 0.05 eV on a centre and 1 point on a share nine times in ten, but another choice of orbitals often changes a share by 10 to 60% of itself, and typically moves a centre by 0.1 eV, or by 0.3 for an early metal's d and 0.7 for a metal's p."}, "notes": ["Our DFT code projects the states on free atoms' orbitals, made orthogonal by Löwdin's method, and our own script averages over energy, so counts and shares are approximate.", "A shell's centre is the mean energy of the middle 80% of its filled states, over all its element's atoms, and its marks are the means around their 10% and 90% points. Its count includes its share of the bonds, so a formally empty shell has one too.", "Energies are from the valence-band top, and states are counted down to −17 eV. A shell may have gaps between its marks, so its centre is a mean and needn't be a level. Weight in a distant band can pull a mark far out, and the centre too.", "The shares of the highest filled and the lowest empty state are means over any states that are degenerate with them. Those within 0.3 eV can differ, since a flatter band nearby can outweigh that state.", "The empty d shell of Cs isn't projected on, so the other atoms' shares take in part of that weight.", "These states are calculated without spin–orbit coupling, which would split Cs 5p.", "The remaining notes are on the crystal's structure and ground state.", "The gap in r²SCAN+rVV10 is typically 20 to 30% too narrow, by our tests."], "caution": "Some of these results are doubtful; see the notes after them.", "structure": {"cell": {"a": 10.618, "b": 12.727, "c": 6.901, "beta": 91.24}, "sites": [["Cs", "4e", 0.1382, 0.0816, 0.3697], ["Al", "4e", 0.1662, 0.7006, 0.4825], ["Al", "4e", 0.3708, 0.0374, 0.8976], ["Al", "4e", 0.4859, 0.7229, 0.2649], ["S", "4e", 0.0632, 0.7005, 0.7625], ["S", "4e", 0.1835, 0.5361, 0.3727], ["S", "4e", 0.3371, 0.1894, 0.7516], ["S", "4e", 0.3599, 0.7138, -0.003], ["S", "4e", 0.4544, 0.0508, 0.2105]], "relaxed_in": "r²SCAN+rVV10", "starting_structure": "a guess, made by putting other elements into another crystal's structure, and relaxing or resizing it with learned potentials"}, "values": {"filled_shells": {"Cs 5p": {"electrons_per_atom": 6.0, "centre_eV": -7.06, "lower_mark_eV": -7.4, "upper_mark_eV": -6.8}, "Al 3p": {"electrons_per_atom": 1.6, "centre_eV": null, "lower_mark_eV": null, "upper_mark_eV": -1.6}, "S 3p": {"electrons_per_atom": 4.8, "centre_eV": -2.01, "lower_mark_eV": -4.7, "upper_mark_eV": -0.4}}, "shares_within_0.3_eV_of_the_valence_band_top_percent": {"S 3p": 95, "Al 3p": 2, "the rest": 3}, "shares_within_0.3_eV_of_the_conduction_band_bottom_percent": {"Al 3p": 38, "S 3p": 12, "the rest": 50}, "shares_of_the_highest_filled_state_percent": {"S 3p": 97, "Al 3p": 1, "the rest": 2}, "shares_of_the_lowest_empty_state_percent": {"Al 3p": 45, "S 3p": 10, "the rest": 45}}, "ground_state": {"method": "r²SCAN+rVV10", "program": "our DFT code", "energy_above_hull_meV_per_atom": 0, "magnetic_order": "none"}, "notes_on_the_results": {"notes": ["Part of Al 3p lies far down, among the s bands, which pull its lower mark down to −12.6 eV, and can pull its centre too, which comes out at −5.97 eV, so neither is given as a value.", "The highest energy at which Cs 5p holds most of the states is −6.87 eV, and the next band begins 1.00 eV above that.", "The rest of the states lies in shells that aren't named, such as most elements' outer s, or in no orbital, as between the atoms. At the conduction-band bottom it is so large that the named shells are a poor description. Most metals' empty p shells aren't projected on, so their neighbours' counts and shares take in part of that weight."]}, "run_times": {"this_property": ["Our DFT code, r²SCAN+rVV10 single point with density of states (36 atoms, 36 k-points, 240-point k-mesh for the density of states): 3.2 min on 16 vCPUs (Intel Xeon)."]}}